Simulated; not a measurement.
{"material": "Fm-3m Rh₂P(111) on C2/m Lu₂Si₂O₇(110)", "family": "metals on semiconductors and insulators", "design": {"substrate": "Lu2Si2O7", "film": "Rh2P", "fit": 1}, "method": "One abrupt interface between two stoichiometric slabs in vacuum, at 0 K, with the film strained to the substrate. Indices are on the axes of each space group's standard setting. Each crystal was relaxed beforehand in r²SCAN+rVV10 in VASP. The learned potential PET-MAD ranked its faces and endings, and with D3 chose the arrangement, and but for magnetic metals and some other magnets set the film's thinning and inner displacements and each slab's far face, which DFT holds as they are. r²SCAN+rVV10 in our DFT code (PAW, 480 eV, dipole correction) relaxed up to 6 Å on each side of the interface, and the same atoms of each slab alone, for up to three pairs of endings. The values are those of the pair with the highest work of separation less the cost of its two cuts, which is the potential's less what the bare slabs gain in DFT. Band edges are those of the unstrained bulk crystals in HSE06, plus any spin–orbit shift from r²SCAN in VASP, lined up by the atoms' potentials in each slab's middle, and followed to the interface along any field there.", "check_against_measurements": {"summary": "The barriers were compared with published measurements on 249 pairs, whatever face was measured and with a pair's two barriers related by its measured gap, and were 0.45 eV off for electrons and 0.53 for holes (root mean square), with the largest misses on wide gaps. Their differences between two substrates under one metal beat predicting none, though for electrons only narrowly without the gaps of over 5 eV, but those between two metals on one substrate didn't: they were 0.44 eV off against 0.38, though 70% of those measured at 0.2 eV or more had the right sign. The works were compared with those of 62 pairs, mostly from liquid drops on ceramics or glass and then raised by 28% (the median by which the solid metals' calculated surface energies exceed their liquids' measured surface tensions), and were 0.76 J/m² too high on average, most of all on nitrides, SiC and diamond, and their differences were worse than predicting none (1.04 against 0.54 J/m²). The dipole is unchecked. Where two metals' barriers were calculated to differ by 0.65 eV or more, the measured difference was typically a third of that, so a ranking of metals is the calculation's, and may not hold in real contacts. The 25 electron barriers that were calculated at 0.6 eV or less, with 1.5 eV or more for holes, were 0.5 eV too low on average. About a fifth of the library was added after this comparison: most of its magnets, ordered alloys and semimetals, every crystal of over 24 atoms, and those with Pr, Nd or a noble gas. Eleven electron barriers with those metals, seven of them Cr's, were then 0.77 eV off, or 0.43 without Cr on BN, which was 2.2 eV too low. Three more were stopped unfinished.", "properties": {"electron barrier": {"bar": "missed, with an error in a change of substrate of 0.63 eV, against a bar of 0.40 and 1.31 for predicting no change", "least_change_taken_as_resolved": "0.65 eV"}, "hole barrier": {"bar": "missed, with an error in a change of substrate of 0.80 eV, against a bar of 0.40 and 1.71 for predicting no change", "least_change_taken_as_resolved": "0.8 eV"}}, "failed": {"a barrier's change between two metals on one substrate": "an error of 0.44 eV, against a bar of 0.40 and 0.38 for predicting no change", "work of separation": "an error in a change of 1.04 J/m², against a bar of 0.45 and 0.54 for predicting no change"}}, "known_limit": "Against measurements of liquid metals on crystals with a gap, this method's works of separation did worse than predicting no change. They are those of ideal, clean faces, and can be many times the measured ones, above all on diamond, SiC and nitrides. Where our DFT code holds a lanthanide's 4f shell in the core, it uses pslibrary's PAW files with an added f projector. That projector was set by agreement with VASP, so a repeat in VASP isn't wholly independent.", "warnings": ["The 4f electrons of Lu are held in the core, as for a trivalent atom, by pslibrary's PAW files with an added f projector that was set by agreement with VASP.", "Nothing tests how far the two crystals would react in time, or whether this interface could be grown. Other faces, endings or oxygen contents can give very different values."], "substrate": {"formula": "Lu2Si2O7", "space_group": "C2/m", "lattice_lengths_A": [6.701, 8.735, 4.699], "face": "(110)", "cells_in_the_ending": 1, "outer_planes_before_relaxing": "O₂, Lu at 0.4 Å, Si at 0.9 Å, O at 1.6 Å", "on_the_relaxed_bare_face": "each element's outermost atom lies at a depth of 0.0 Å for O, 0.6 Å for Lu and 0.9 Å for Si", "hse06_gap_eV": 6.72, "r2scan_rvv10_gap_without_spin_orbit_coupling_eV": 5.47, "spin_orbit_coupling_included": true, "bare_ionisation_energy_eV": 8.27, "bare_electron_affinity_eV": 1.55}, "film": {"formula": "Rh2P", "space_group": "Fm-3m", "lattice_lengths_A": [5.498, 5.498, 5.498], "face": "(111)", "cells_in_the_ending": 1, "outer_planes_before_relaxing": "Rh, P at 0.8 Å, Rh at 1.6 Å", "on_the_relaxed_bare_face": "each element's outermost atom lies at a depth of 0.0 Å for Rh and 0.7 Å for P", "note": "The lattice lengths are the unstrained crystal's, and the bare levels the strained film's.", "bare_work_function_eV": 4.68}, "fit": "6 cells of Rh₂P(111) on 3 of Lu₂Si₂O₇(110), with [10-1] along [1-1-2], in 77.0 Å² and 204 atoms; the film is strained by +0.6% and −2.6% in the plane and +1.5% along its normal", "values": {"electron_barrier_eV": 2.61, "hole_barrier_eV": 4.11, "work_of_separation_J_per_m2": 0.99, "shortest_distance_across_A": 2.16, "interface_dipole_eV": 0.52}, "standard_errors": {}, "definitions": {"electron_barrier_eV": "The substrate's conduction edge less the Fermi level.", "hole_barrier_eV": "The Fermi level less the substrate's valence edge.", "work_of_separation_J_per_m2": "The energy to part the interface into two relaxed slabs, with the film still strained.", "shortest_distance_across_A": "The shortest distance between an atom of the substrate and one of the film.", "interface_dipole_eV": "How far joining raises the film's levels against the substrate's, from where a common vacuum level puts them."}, "search": ["the learned potential PET-MAD, with D3's dispersion, relaxed 32 placings, and has a work of separation of 1.05 J/m² for this one", "Lu₂Si₂O₇ ends, before relaxing and in one cell of its face, in O₂, Lu at 0.4 Å, Si at 0.9 Å, O at 1.6 Å", "Rh₂P ends, before relaxing and in one cell of its face, in Rh, P at 0.8 Å, Rh at 1.6 Å"], "other_endings": [], "bonding": "shortest distance across 2.16 Å (Rh–O, the film's atom first); contacts within 1.17 times their covalent radii and 0.7 Å of both atoms' shortest: Rh–O 6.5 per nm² at 2.16–2.36 Å, Rh–Lu 2.6 per nm² at 2.91–2.93 Å, P–Lu 2.6 per nm² at 3.21–3.44 Å", "structure": {"cell_A": [[-5.404, 5.46, 0.0], [-8.694, -5.46, 0.0], [0.0, 0.0, 48.0]], "symbols": "O O Lu Si O O O Si Lu O O O O Lu Si O O O Si Lu O O O O Lu Si O O O Si Lu O O O O Lu Si O O O Si Lu O O O O Lu Si O O O Si Lu O O O O Lu Si O O O Si Lu O O O O Lu Si O O O Si Lu O O O O Lu Si O O O Si Lu O O O O Lu Si O O O Si Lu O O O O Lu Si O O O Si Lu O O O O Lu Si O O O Si Lu O O O O Lu Si O O O Si Lu O O Rh P Rh Rh P Rh Rh P Rh Rh P Rh Rh P Rh Rh P Rh Rh P Rh Rh P Rh Rh P Rh Rh P Rh Rh P Rh Rh P Rh Rh P Rh Rh P Rh Rh P Rh Rh P Rh Rh P Rh Rh P Rh Rh P Rh Rh P Rh Rh P Rh Rh P Rh Rh P Rh Rh P Rh", "substrate_atoms": 132, "positions_from_the_learned_potential_A": [[-6.64, 0.37, 7.68], [-9.79, 2.68, 7.43], [-2.89, -1.46, 8.09], [-5.93, 1.65, 8.34], [-7.05, 2.63, 9.1], [-4.98, 1.12, 9.59], [-3.58, -1.11, 10.03], [-9.16, 0.08, 10.73], [-7.54, 2.99, 11.19], [-1.0, -0.59, 11.52], [-8.25, 1.0, 11.72], [-6.12, 2.26, 12.8], [-3.28, -1.54, 12.82], [-6.81, 0.26, 13.24], [-5.19, 3.27, 13.69], [-6.12, 4.41, 14.41], [-9.16, 2.4, 14.85], [-7.51, 0.4, 15.29], [-8.43, 1.53, 16.01], [-6.81, 4.55, 16.46], [-4.94, 0.88, 16.88], [-7.51, 2.54, 16.9], [-5.41, 3.79, 18.05], [-2.57, -0.01, 18.06], [-6.11, 1.78, 18.48], [-3.78, -0.66, 18.93], [-9.41, 0.48, 19.65], [-3.05, -1.53, 20.09], [-6.8, 1.93, 20.53], [-7.73, 3.06, 21.25], [-5.4, 0.62, 21.7], [-8.94, 2.41, 22.12], [-6.8, 4.07, 22.14], [-3.98, -0.11, 23.18], [-6.54, 1.47, 23.47], [-5.38, 3.33, 23.72], [-7.8, 0.81, 24.25], [-8.69, 1.95, 25.0], [-2.56, -0.37, 25.2], [-5.79, 3.77, 25.8], [-1.59, -0.78, 26.44], [-9.43, 2.32, 27.04], [-7.78, 3.6, 27.35], [-5.64, 0.51, 27.25], [-1.94, 0.37, 7.68], [-5.09, 2.68, 7.43], [-12.29, -1.46, 8.09], [-9.93, -3.81, 8.34], [-11.05, -2.83, 9.1], [-8.97, -4.34, 9.59], [-12.98, -1.11, 10.03], [-4.46, 0.08, 10.73], [-11.54, -2.47, 11.19], [-10.4, -0.59, 11.52], [-3.55, 1.0, 11.72], [-10.11, -3.2, 12.8], [-3.98, 3.92, 12.82], [-2.11, 0.26, 13.24], [-9.19, -2.19, 13.69], [-10.11, -1.05, 14.41], [-4.46, 2.4, 14.85], [-2.81, 0.4, 15.29], [-3.73, 1.53, 16.01], [-10.81, -0.91, 16.46], [-8.94, -4.58, 16.88], [-2.81, 2.54, 16.9], [-9.41, -1.67, 18.05], [-11.97, -0.01, 18.06], [-10.1, -3.68, 18.48], [-13.18, -0.66, 18.93], [-4.71, 0.48, 19.65], [-12.45, -1.53, 20.09], [-2.1, 1.93, 20.53], [-3.03, 3.06, 21.25], [-0.7, 0.62, 21.7], [-4.24, 2.41, 22.12], [-10.8, -1.39, 22.14], [-13.35, -0.12, 23.29], [-1.82, 1.47, 23.42], [-9.36, -2.13, 23.75], [-3.08, 0.8, 24.18], [-3.94, 1.94, 24.97], [-11.78, -0.05, 25.4], [-9.96, -1.9, 25.85], [-10.91, -0.78, 26.57], [-4.65, 2.39, 26.94], [-11.95, -1.59, 27.51], [-1.06, 0.52, 27.18], [-11.34, 0.37, 7.68], [-9.09, -2.78, 7.43], [-7.59, -1.46, 8.09], [-10.63, 1.65, 8.34], [-6.35, -2.83, 9.1], [-9.68, 1.12, 9.59], [-8.28, -1.11, 10.03], [-13.86, 0.08, 10.73], [-6.84, -2.47, 11.19], [-5.7, -0.59, 11.52], [-7.55, -4.46, 11.72], [-5.41, -3.2, 12.8], [-7.98, -1.54, 12.82], [-11.51, 0.26, 13.24], [-4.49, -2.19, 13.69], [-5.41, -1.05, 14.41], [-8.46, -3.06, 14.85], [-12.21, 0.4, 15.29], [-7.73, -3.93, 16.01], [-6.11, -0.91, 16.46], [-9.64, 0.88, 16.88], [-6.8, -2.92, 16.9], [-4.71, -1.67, 18.05], [-7.27, -0.01, 18.06], [-10.81, 1.78, 18.48], [-8.48, -0.66, 18.93], [-8.7, -4.98, 19.65], [-7.75, -1.53, 20.09], [-6.1, -3.53, 20.53], [-7.03, -2.4, 21.25], [-10.1, 0.62, 21.7], [-8.23, -3.05, 22.12], [-6.1, -1.39, 22.14], [-8.7, -0.12, 23.25], [-11.23, 1.53, 23.39], [-4.63, -2.11, 23.76], [-12.44, 0.86, 24.22], [-7.95, -3.46, 24.95], [-7.27, -0.28, 25.34], [-5.17, -1.76, 25.86], [-6.29, -0.78, 26.55], [-8.66, -3.16, 26.97], [-7.13, -1.78, 27.51], [-9.98, 0.28, 27.33], [-3.53, 2.36, 40.57], [-10.6, -1.57, 39.82], [-10.06, -3.69, 39.0], [-10.62, -1.54, 37.42], [-10.09, -3.66, 36.62], [-3.57, 2.41, 35.82], [-10.11, -3.63, 34.22], [-3.6, 2.44, 33.43], [-10.67, -1.49, 32.63], [-3.63, 2.47, 31.04], [-10.68, -1.47, 30.29], [-10.12, -3.56, 29.48], [-7.33, 1.45, 40.57], [-5.7, 2.98, 39.82], [-5.17, 0.86, 39.0], [-5.73, 3.01, 37.42], [-5.2, 0.89, 36.62], [-7.37, 1.5, 35.82], [-5.22, 0.92, 34.22], [-7.39, 1.54, 33.43], [-5.77, 3.04, 32.61], [-7.43, 1.55, 31.04], [-5.78, 3.07, 30.19], [-5.21, 0.97, 29.42], [-11.13, 0.54, 40.57], [-9.5, 2.07, 39.82], [-8.97, -0.05, 39.0], [-9.53, 2.1, 37.42], [-8.99, -0.02, 36.62], [-11.16, 0.59, 35.82], [-9.02, 0.01, 34.23], [-11.19, 0.63, 33.43], [-9.56, 2.13, 32.62], [-11.22, 0.68, 31.02], [-9.59, 2.16, 30.17], [-9.07, 0.01, 29.39], [-0.83, -0.37, 40.57], [-7.89, -4.3, 39.82], [-12.77, -0.96, 39.0], [-7.92, -4.27, 37.42], [-12.79, -0.93, 36.62], [-0.87, -0.32, 35.82], [-12.82, -0.9, 34.22], [-0.88, -0.29, 33.42], [-7.94, -4.22, 32.62], [-0.88, -0.26, 31.03], [-7.96, -4.19, 30.19], [-12.87, -0.86, 29.39], [-4.63, -1.28, 40.57], [-3.0, 0.25, 39.82], [-7.87, 3.59, 39.0], [-3.03, 0.28, 37.42], [-7.9, 3.62, 36.62], [-4.66, -1.23, 35.82], [-7.92, 3.66, 34.22], [-4.68, -1.2, 33.43], [-3.05, 0.32, 32.62], [-4.71, -1.18, 31.06], [-3.08, 0.34, 30.25], [-7.98, 3.69, 29.46], [-8.42, -2.19, 40.57], [-6.8, -0.66, 39.82], [-6.27, -2.78, 39.0], [-6.82, -0.63, 37.42], [-6.29, -2.75, 36.62], [-8.46, -2.14, 35.82], [-6.31, -2.72, 34.23], [-8.48, -2.11, 33.43], [-6.86, -0.59, 32.65], [-8.5, -2.07, 31.05], [-6.88, -0.56, 30.3], [-6.33, -2.67, 29.37]], "relaxed_positions_A": [[-6.64, 0.37, 7.68], [-9.79, 2.68, 7.43], [-2.89, -1.46, 8.09], [-5.93, 1.65, 8.34], [-7.05, 2.63, 9.1], [-4.98, 1.12, 9.59], [-3.58, -1.11, 10.03], [-9.16, 0.08, 10.73], [-7.54, 2.99, 11.19], [-1.0, -0.59, 11.52], [-8.25, 1.0, 11.72], [-6.12, 2.26, 12.8], [-3.28, -1.54, 12.82], [-6.81, 0.26, 13.24], [-5.19, 3.27, 13.69], [-6.12, 4.41, 14.41], [-9.16, 2.4, 14.85], [-7.51, 0.4, 15.29], [-8.43, 1.53, 16.01], [-6.81, 4.55, 16.46], [-4.94, 0.88, 16.88], [-7.51, 2.54, 16.9], [-5.41, 3.79, 18.05], [-2.57, -0.01, 18.06], [-6.11, 1.78, 18.48], [-3.78, -0.66, 18.93], [-9.41, 0.48, 19.65], [-3.05, -1.53, 20.09], [-6.8, 1.93, 20.53], [-7.73, 3.06, 21.25], [-5.4, 0.62, 21.7], [-8.94, 2.41, 22.12], [-6.8, 4.07, 22.14], [-4.0, -0.12, 23.15], [-6.54, 1.48, 23.41], [-5.37, 3.32, 23.69], [-7.8, 0.8, 24.18], [-8.69, 1.94, 24.94], [-2.53, -0.39, 25.13], [-5.77, 3.73, 25.76], [-1.57, -0.8, 26.38], [-9.4, 2.31, 26.96], [-7.79, 3.6, 27.28], [-5.63, 0.5, 27.15], [-1.94, 0.37, 7.68], [-5.09, 2.68, 7.43], [-12.29, -1.46, 8.09], [-9.93, -3.81, 8.34], [-11.05, -2.83, 9.1], [-8.97, -4.34, 9.59], [-12.98, -1.11, 10.03], [-4.46, 0.08, 10.73], [-11.54, -2.47, 11.19], [-10.4, -0.59, 11.52], [-3.55, 1.0, 11.72], [-10.11, -3.2, 12.8], [-3.98, 3.92, 12.82], [-2.11, 0.26, 13.24], [-9.19, -2.19, 13.69], [-10.11, -1.05, 14.41], [-4.46, 2.4, 14.85], [-2.81, 0.4, 15.29], [-3.73, 1.53, 16.01], [-10.81, -0.91, 16.46], [-8.94, -4.58, 16.88], [-2.81, 2.54, 16.9], [-9.41, -1.67, 18.05], [-11.97, -0.01, 18.06], [-10.1, -3.68, 18.48], [-13.18, -0.66, 18.93], [-4.71, 0.48, 19.65], [-12.45, -1.53, 20.09], [-2.1, 1.93, 20.53], [-3.03, 3.06, 21.25], [-0.7, 0.62, 21.7], [-4.24, 2.41, 22.12], [-10.8, -1.39, 22.14], [-13.38, -0.13, 23.23], [-1.82, 1.49, 23.38], [-9.35, -2.14, 23.73], [-3.08, 0.79, 24.14], [-3.94, 1.93, 24.92], [-11.79, -0.15, 25.29], [-9.91, -1.9, 25.81], [-10.92, -0.8, 26.5], [-4.63, 2.36, 26.89], [-11.93, -1.64, 27.44], [-1.04, 0.52, 27.1], [-11.34, 0.37, 7.68], [-9.09, -2.78, 7.43], [-7.59, -1.46, 8.09], [-10.63, 1.65, 8.34], [-6.35, -2.83, 9.1], [-9.68, 1.12, 9.59], [-8.28, -1.11, 10.03], [-13.86, 0.08, 10.73], [-6.84, -2.47, 11.19], [-5.7, -0.59, 11.52], [-7.55, -4.46, 11.72], [-5.41, -3.2, 12.8], [-7.98, -1.54, 12.82], [-11.51, 0.26, 13.24], [-4.49, -2.19, 13.69], [-5.41, -1.05, 14.41], [-8.46, -3.06, 14.85], [-12.21, 0.4, 15.29], [-7.73, -3.93, 16.01], [-6.11, -0.91, 16.46], [-9.64, 0.88, 16.88], [-6.8, -2.92, 16.9], [-4.71, -1.67, 18.05], [-7.27, -0.01, 18.06], [-10.81, 1.78, 18.48], [-8.48, -0.66, 18.93], [-8.7, -4.98, 19.65], [-7.75, -1.53, 20.09], [-6.1, -3.53, 20.53], [-7.03, -2.4, 21.25], [-10.1, 0.62, 21.7], [-8.23, -3.05, 22.12], [-6.1, -1.39, 22.14], [-8.71, -0.13, 23.2], [-11.23, 1.53, 23.36], [-4.64, -2.13, 23.73], [-12.45, 0.83, 24.17], [-7.95, -3.49, 24.92], [-7.25, -0.31, 25.24], [-5.18, -1.8, 25.82], [-6.3, -0.8, 26.48], [-8.64, -3.18, 26.94], [-7.18, -1.73, 27.45], [-10.06, 0.34, 27.24], [-3.53, 2.36, 40.56], [-10.59, -1.58, 39.81], [-10.06, -3.7, 38.99], [-10.62, -1.55, 37.41], [-10.09, -3.66, 36.6], [-3.56, 2.4, 35.81], [-10.11, -3.63, 34.2], [-3.59, 2.45, 33.4], [-10.66, -1.49, 32.59], [-3.63, 2.49, 30.99], [-10.67, -1.46, 30.24], [-10.12, -3.56, 29.44], [-7.32, 1.45, 40.56], [-5.7, 2.97, 39.81], [-5.17, 0.85, 38.99], [-5.72, 3.0, 37.41], [-5.19, 0.89, 36.6], [-7.36, 1.49, 35.81], [-5.21, 0.92, 34.21], [-7.39, 1.54, 33.41], [-5.77, 3.04, 32.6], [-7.42, 1.57, 31.0], [-5.77, 3.09, 30.15], [-5.22, 0.99, 29.39], [-11.12, 0.54, 40.56], [-9.5, 2.06, 39.81], [-8.97, -0.06, 38.99], [-9.52, 2.09, 37.41], [-8.99, -0.02, 36.6], [-11.16, 0.58, 35.81], [-9.02, 0.01, 34.21], [-11.18, 0.63, 33.4], [-9.56, 2.14, 32.6], [-11.2, 0.68, 30.98], [-9.58, 2.16, 30.16], [-9.04, 0.05, 29.35], [-0.82, -0.37, 40.56], [-7.89, -4.31, 39.81], [-12.76, -0.97, 38.99], [-7.92, -4.28, 37.41], [-12.79, -0.93, 36.6], [-0.86, -0.33, 35.81], [-12.82, -0.89, 34.2], [-0.88, -0.29, 33.4], [-7.94, -4.22, 32.59], [-0.87, -0.26, 31.0], [-7.95, -4.19, 30.15], [-12.86, -0.83, 29.35], [-4.62, -1.28, 40.56], [-3.0, 0.24, 39.81], [-7.87, 3.58, 38.99], [-3.02, 0.27, 37.41], [-7.9, 3.62, 36.6], [-4.66, -1.24, 35.81], [-7.92, 3.65, 34.21], [-4.68, -1.2, 33.41], [-3.05, 0.33, 32.59], [-4.72, -1.17, 31.02], [-3.09, 0.35, 30.21], [-7.99, 3.71, 29.44], [-8.42, -2.19, 40.56], [-6.8, -0.67, 39.81], [-6.26, -2.79, 38.99], [-6.82, -0.64, 37.41], [-6.29, -2.75, 36.6], [-8.46, -2.15, 35.81], [-6.31, -2.72, 34.21], [-8.48, -2.11, 33.41], [-6.86, -0.59, 32.62], [-8.49, -2.07, 31.0], [-6.88, -0.55, 30.26], [-6.3, -2.68, 29.34]], "largest_force_eV_per_A": 0.056}, "run_times": ["structure search with the learned potential PET-MAD and D3 (204 atoms): 572 s on 16 vCPUs (AMD EPYC).", "r²SCAN+rVV10 potentials and edges of a bulk crystal in our DFT code (11 atoms): 4 s on 16 vCPUs (AMD EPYC).", "HSE06 band edges of a bulk crystal in our DFT code (11 atoms): 17 s on 16 vCPUs (AMD EPYC).", "r²SCAN+rVV10 relaxation of a slab in our DFT code, 2 runs (132 to 204 atoms): 730 to 2,297 s each on 16 vCPUs (AMD EPYC, Intel Xeon).", "r²SCAN+rVV10 single point of a slab in our DFT code (204 atoms): 809 s on 60 vCPUs (Intel Xeon).", "r²SCAN+rVV10 single point of a slab in our DFT code (132 atoms): 661 s on 16 vCPUs (Intel Xeon).", "r²SCAN+rVV10 relaxation of a slab in our DFT code (72 atoms): 44 s on 16 vCPUs (AMD EPYC).", "r²SCAN+rVV10 single point of a slab in our DFT code (72 atoms): 39 s on 16 vCPUs (AMD EPYC)."]}